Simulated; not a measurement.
{"film": "amorphous In–Ga–Zn oxide (In:Ga:Zn = 1:3:2)", "defect": "one F in place of an O", "series": "F atoms in place of O in amorphous In–Ga–Zn oxide (In:Ga:Zn = 1:3:2), from site to site", "method": "Plane-wave PAW DFT in our DFT code, at the one k-point (¼, ¼, ¼) and at the film's own fixed lattice. r²SCAN found the structures, with the middle of a smooth cutoff at 330 eV in the searches and then at 540 eV. HSE06, DD-PBE0 and HISS are single points at those structures, at 510 eV. DD-PBE0 has 1/ε∞ = 0.294 of exact exchange, by the film's calculated ε∞, and HISS is a double range-separated hybrid. An even number of electrons was relaxed without spin, and then tested for a lower magnetic state in r²SCAN, but not in the hybrids. \"HSE06, relaxed\" is no single point, but has each structure converged again in HSE06. At each charge DFT relaxed starting structures about the site. Where a first round of those gave a form of the wanted sort, with an even number of electrons, a learned potential proposed more. The lowest form of that sort was taken, which needn't be the lowest in the cell. Where hops were searched, it then settled, step by step, into any lower minimum that it reaches with its charge kept, either over less than 0.2 eV or, if that minimum is no hop away, by a way no higher than its lowest hop. The film wasn't annealed about it. At +1 it's the ion F⁻ at the chosen O's site, or within 2.5 Å of it. At −1, r²SCAN searched for a form that traps two further electrons on metals, of which one lies within 4.2 Å of that site or of the ion. Where there is none, or the level (+1/−1) lies over the conduction edge, it's a shallow donor as far as this search shows, and any such trap is at most metastable. Its starts had the ion at or beside its site, so that form and level are for an ion that has had no time to diffuse away. Parting into a neutral vacancy and a distant ion is often lower, and is estimated apart, where both were calculated. That adds the vacancy's formation energy to that of the added ion that is its cell's lowest in r²SCAN, with no interaction or barrier. Charge 0 wasn't searched, since all three traps of one electron that we tested gave it to the band in a larger cell. A hop moves the defect by over 1.5 Å, or changes which anions are bonded to each other. It keeps its charge all the way, and in r²SCAN has a barrier back of at least 0.15 eV. Ways on which the charge leaves for a band weren't aimed at, and don't count. A move of under 2.5 Å counts only if the ion both loses a metal and gains one. Changing places with an O was hardly searched. A hop may only cross the void that it's in, and leaving that can take several times as much, so the lowest doesn't show how mobile it is. Its hops were aimed at places between the film's atoms. Most leave its own site vacant, though an O may move in. Those by way of a second vacancy, which may be far lower, weren't searched. A hop's barrier is r²SCAN's highest saddle over the start, with no zero-point energy or correction for images. Where it has several, those within 0.1 eV of that one were tested too, and some lower ones, as where its prefactor is large. Its rate adds the waiting time over any of them that lengthens the wait by a quarter or more in some method. An untested one may still be the slowest. A rate is along that one way, and counts no time in any minimum but the start. A hop's end may fall further. A single hop may be undone, so these aren't the activation energies of diffusion. Climbing-image nudged elastic bands (NEBs) ran towards the likeliest neighbouring minima. A saddle was sought at each hump, and any that converged was relaxed down both sides, until saddles, or NEBs with no hump, joined the two ends, or a few rounds had run. The lowest hops found are given, with each sort of end in turn. Rates are from harmonic transition-state theory with quantum modes and no thermal expansion, times Skodje and Truhlar's tunnelling factor for a parabolic barrier. A prefactor is one saddle's rate divided by exp(−barrier/kT), so it includes the zero-point energy, which the barrier leaves out. Every method's rate has r²SCAN's prefactor, in which any other mode within 15 cm⁻¹ of zero counts as 15. The modes are the whole cell's, at the lower cutoff. Structures and charges are r²SCAN's. A way that was still unjoined after a few rounds of NEBs was dropped, unless those put it under every joined hop, in which case more were run. In, Ga and Zn count as bonded to O, F or N within 2.65, 2.35 and 2.5 Å, and to Cl within 0.35 more. Two anions are bonded within 2.1 Å, or 2.3 with Cl. A metal's count of O leaves out an added O₂. Its bond to O is broken or made if it passes that length by 0.15 Å on both sides.", "film's_making": "The film is modelled by 8 cubic, periodic and stoichiometric cells of 168 atoms, with no surface and no hydrogen of their own. A learned potential cooled each from a melt, at 10 K/ps from 1,900 to 700 K, at no pressure. r²SCAN relaxed the cells to zero pressure, though a cube keeps a shear stress of about 1 GPa, and aged them: it put a vacancy (neutral, and +2) or a proton at each O, or a hydride beside each metal atom, relaxed, undid that and relaxed again, and kept any form that was over 0.04 eV lower with no O–O or metal–metal bond. A wider search can still find lower ones. A sputtered or ALD film isn't made so, and its structure may differ.", "known_errors": "At 14 sites of seven such defects in two compositions, r²SCAN's search was repeated with about twice the starts and paths. Two, of F and Cl in an O's place, found lower starts and hadn't ended. Of the others' 14 lowest barriers, eight stayed within 0.05 eV, and six fell, by 3 to 23%, so a lower hop is often missed. Converged again in cells four times as large, in r²SCAN at the lower cutoff, 13 barriers moved by 0.06 eV (root mean square; 4% of their mean), and one of them by about 20%. Another, which moves 26 atoms, didn't converge there. At the same structures, 94 r²SCAN barriers, none of them O₂'s, differed in VASP by 0.05 eV (root mean square; 4% of their mean), and the oxide ion's by 9%. Against the RPA at the same structures, 131 barriers of F, Cl, N₂ and the oxide ion differed by 8% in r²SCAN, 4% in HSE06, 5% in DD-PBE0 and 14% in HISS (root mean squares, over their mean of 1.3 eV). These defects' prefactors weren't tested, and nor was the harmonic approximation.", "lab_check": "We know of no measured barrier or rate that is surely this defect's, so these values are unchecked.", "cell": {"atoms": "In12 Ga36 Zn24 O96", "side_Å": 12.93, "film's_density_g/cm³": 5.48}, "site": "cell 7, site 104 (Ga2Zn), an O that was chosen at random, apart from its cell's others", "charges": [{"charge": "+1", "start": {"it_is": "a fluoride ion", "its_anions": [{"atom": "F", "its_metals_(and_how_many_O_each_has)": "Ga at 1.84 Å (3 O), In at 2.42 Å (4 O)", "Bader_charge_e": -0.8}]}, "search": "72 relaxations at neighbouring places, 27 NEBs and 31 saddles, some of which may be the same", "hops": [{"hop": "F shifts within its site", "its_move_Å": 2.43, "its_metals": {"kept": "Ga", "lost": "In", "gained": "Zn"}, "from_its_site_at_the_start_and_the_end_Å": [2.9, 0.8], "an_O_ends_within_1_Å_of_where_it_was": false, "saddles_on_the_way": 1, "film's_change": {"furthest_move": "F by 2.43 Å", "move_over_0.5_Å": "1 F, 3 O and 1 Ga", "bonds_broken": "4 Zn–O", "bonds_made": "2 Zn–O"}, "saddle": {"its_unstable_mode_moves_most": "O", "its_anions": [{"atom": "F", "its_metals_(and_how_many_O_each_has)": "Ga at 1.83 Å (3 O), Zn at 2.31 Å (4 O)", "Bader_charge_e": -0.79}], "moving_O's_metals": "Ga at 1.76 Å (3 O), Ga at 1.80 Å (4 O)", "atoms_within_3.5_Å_of_the_moving_O_xyz": "O 0.00 0.00 0.00; Ga 0.62 -0.47 1.58; Ga 0.48 1.49 -0.89; Zn 1.88 -0.86 -1.55; O 1.06 0.63 -2.42; O 1.09 -2.29 1.39; O -0.97 2.52 -1.41; O 1.96 2.33 -0.14; F -0.63 -0.86 2.86; O 1.83 0.57 2.44; Ga 0.16 -3.13 0.00; O 0.84 -2.56 -1.68; O -1.62 -2.96 0.01", "imaginary_wavenumber_cm⁻¹": 97}, "end": {"it_is": "a fluoride ion", "its_anions": [{"atom": "F", "its_metals_(and_how_many_O_each_has)": "Ga at 1.86 Å (3 O), Zn at 2.12 Å (4 O)", "Bader_charge_e": -0.8}]}, "end_over_the_start_eV": {"r²SCAN": 0.52, "HSE06": 0.46, "DD-PBE0": 0.43, "HISS": 0.36, "HSE06, relaxed": 0.46}, "barrier_eV": {"r²SCAN": 0.71, "HSE06": 0.72, "DD-PBE0": 0.72, "HISS": 0.75, "HSE06, relaxed": 0.73}, "barrier's_range_across_methods": {"eV": 0.04, "percent_of_their_mean": 6}, "zero-point_change_eV": 0.01, "rates": {"100 °C": {"prefactor_THz": 1.5, "log10_of_the_rate_per_second": {"r²SCAN": 2.6, "HSE06": 2.5, "DD-PBE0": 2.5, "HISS": 2.0, "HSE06, relaxed": 2.3}, "range_in_decades": 0.6}, "250 °C": {"prefactor_THz": 1.6, "log10_of_the_rate_per_second": {"r²SCAN": 5.4, "HSE06": 5.3, "DD-PBE0": 5.3, "HISS": 5.0, "HSE06, relaxed": 5.2}, "range_in_decades": 0.4}, "400 °C": {"prefactor_THz": 1.7, "log10_of_the_rate_per_second": {"r²SCAN": 6.9, "HSE06": 6.9, "DD-PBE0": 6.9, "HISS": 6.6, "HSE06, relaxed": 6.8}, "range_in_decades": 0.3}}}], "barriers_of_the_other_hops_that_were_found,_in_r²SCAN_at_the_lower_cutoff_eV": [1.91, 2.03, 2.36], "notes": ["While its hops were searched, it settled 0.53 eV under the first search's lowest form, in r²SCAN, and they start from there."]}], "note_on_the_runs": "A run of rough relaxations has up to four, with the time of all and the steps of the longest.", "run_times": ["rough r²SCAN relaxations of a search, in our DFT code, 20 runs (168 atoms): 443 to 2,586 s each on 4 vCPUs (AMD EPYC, AMD EPYC 9755, Intel Xeon).", "rough r²SCAN bands, with their saddles and descents, in our DFT code, 27 runs (168 atoms): 302 to 12,842 s each on 4 vCPUs (AMD EPYC, AMD EPYC 9755, Intel Xeon).", "r²SCAN saddle search and single point, in our DFT code (168 atoms): 320 s on 8 vCPUs (AMD EPYC 9755).", "single points in HSE06, DD-PBE0, HISS, with the search for lower states, in our DFT code, 2 runs (168 atoms): 39 to 40 s each on one H100.", "HSE06 saddle search and single point, in our DFT code (168 atoms): 28 s on one H100.", "r²SCAN relaxation and single point, in our DFT code (168 atoms): 191 s on 8 vCPUs (AMD EPYC).", "HSE06 relaxation and single point, in our DFT code (168 atoms): 23 s on one H100.", "the whole cell's rough r²SCAN force constants, by finite differences, in our DFT code, 2 runs (168 atoms): 200 to 214 s each on one H100."]}